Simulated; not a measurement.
{"series": "Reactions with HCl in the gas: protolysis, by its H–Cl, at a precursor's N(CH3)2", "what_changes": "the precursor, which may be a fragment of one or the product of its earlier exchanges, and may never have been made", "about": "These values are gathered from the members' own records, and the series may have further members that aren't given here. A pair of members is compared in the methods that have both. The methods disagree on it if two put it in opposite orders, each by more than any stated margin, and it's otherwise too close to tell if one is within that margin. Signs are counted likewise. A percentage is null where the mean size is within the margin. Agreement between methods doesn't show that they're right.", "quantities": [{"quantity": "the reaction's enthalpy at 298 K, in kJ/mol", "methods_and_checks": ["Single points in def2-TZVPD in PySCF, on ωB97X-D3(BJ) structures (or in a few cases ωB97X-V's) that the learned potential OrbMol-v2 proposed, with harmonic thermal terms. Each is one reaction of free molecules in the gas, which was listed by rule, and the pair may react faster in another way. Against measurements on small molecules, ωB97M-V missed three of our five marks. Its reaction enthalpies are off by 7 kJ/mol on average (8%) in 27 cases with no transition metal, which passed, and by 20 (24%) in 14 with one, which missed. Its 16 rates of abstraction are off threefold on average, which passed. Its 12 other rates are off twentyfold, and their changes between like cases by 106%, which missed. The worst are its only two of transition metals: Ti(NMe2)4 with NH3 is ten million times too slow, for no known reason, and Fe(CO)4 with H2, which changes spin, 20,000 times too fast. Its 20 activation energies are off by 7 kJ/mol (42%), which missed. In that order CCSD(T), which lacks that Ti case, is off by 6%, 16%, elevenfold, eightfold and 21%. Four more cases have no calculated rate. Nearly all the rates are of silanes and germanes, and none is of Mo, W, Ru, Rh or Ir, nor of an exchange between centres, a silylation, an addition to an oxo or a transfer of O."], "members": [{"member": "Al(N(CH3)2)3 + HCl → Al(N(CH3)2)2Cl + HN(CH3)2", "note": "Its own record has doubts.", "ωB97M-V": -80.7, "PW6B95-D3(BJ)": -82.1, "PBE0-D3(BJ)": -83.7, "r²SCAN-D4": -82.5}, {"member": "Hf(N(CH3)2)3Cp + HCl → Hf(N(CH3)2)2CpCl + HN(CH3)2 (Cp is cyclopentadienyl, C5H5)", "ωB97M-V": -114.1, "PW6B95-D3(BJ)": -117.6, "PBE0-D3(BJ)": -117.0, "r²SCAN-D4": -116.5}, {"member": "Hf(N(CH3)2)4 + HCl → Hf(N(CH3)2)3Cl + HN(CH3)2", "ωB97M-V": -115.9, "PW6B95-D3(BJ)": -119.5, "PBE0-D3(BJ)": -117.4, "r²SCAN-D4": -119.6}, {"member": "Mo((CH3)3CN)2(N(CH3)2)2 + HCl → Mo((CH3)3CN)2(N(CH3)2)Cl + HN(CH3)2", "ωB97M-V": -76.3, "PW6B95-D3(BJ)": -80.4, "PBE0-D3(BJ)": -78.1, "r²SCAN-D4": -78.8}, {"member": "Mo(N(CH3)2)4 + HCl → Mo(N(CH3)2)3Cl + HN(CH3)2", "note": "Its own record has doubts.", "ωB97M-V": -65.1, "PW6B95-D3(BJ)": -69.3, "PBE0-D3(BJ)": -65.4, "r²SCAN-D4": -66.1}, {"member": "Nb((CH3)3CN)(N(CH3)2)3 + HCl → Nb((CH3)3CN)(N(CH3)2)2Cl + HN(CH3)2", "ωB97M-V": -98.2, "PW6B95-D3(BJ)": -100.7, "PBE0-D3(BJ)": -101.0, "r²SCAN-D4": -101.6}, {"member": "Nb(N(CH3)2)5 + HCl → Nb(N(CH3)2)4Cl + HN(CH3)2", "ωB97M-V": -98.3, "PW6B95-D3(BJ)": -97.8, "PBE0-D3(BJ)": -105.3, "r²SCAN-D4": -100.9}, {"member": "Sb(N(CH3)2)3 + HCl → Sb(N(CH3)2)2Cl + HN(CH3)2", "ωB97M-V": -81.8, "PW6B95-D3(BJ)": -86.8, "PBE0-D3(BJ)": -85.5, "r²SCAN-D4": -86.0}, {"member": "Sc(N(CH3)2)3 + HCl → Sc(N(CH3)2)2Cl + HN(CH3)2", "note": "Its own record has doubts.", "ωB97M-V": -128.8, "PW6B95-D3(BJ)": -130.4, "PBE0-D3(BJ)": -129.5, "r²SCAN-D4": -129.9}, {"member": "Si(CH3)3(N(CH3)2) + HCl → SiCl(CH3)3 + HN(CH3)2", "note": "Its own record has doubts.", "ωB97M-V": -55.1, "PW6B95-D3(BJ)": -59.0, "PBE0-D3(BJ)": -59.0, "r²SCAN-D4": -59.0}, {"member": "SiH(N(CH3)2)3 + HCl → SiHCl(N(CH3)2)2 + HN(CH3)2", "note": "Its own record has doubts.", "ωB97M-V": -40.4, "PW6B95-D3(BJ)": -46.2, "PBE0-D3(BJ)": -44.9, "r²SCAN-D4": -44.7}, {"member": "SiH3N(CH3)2 + HCl → SiH3Cl + HN(CH3)2", "note": "Its own record has doubts.", "ωB97M-V": -39.6, "PW6B95-D3(BJ)": -42.2, "PBE0-D3(BJ)": -42.1, "r²SCAN-D4": -42.3}, {"member": "Sn(N(CH3)2)4 + HCl → Sn(N(CH3)2)3Cl + HN(CH3)2", "ωB97M-V": -96.8, "PW6B95-D3(BJ)": -101.3, "PBE0-D3(BJ)": -101.9, "r²SCAN-D4": -103.2}, {"member": "Ta((CH3)3CN)(N(CH3)2)3 + HCl → Ta((CH3)3CN)(N(CH3)2)2Cl + HN(CH3)2", "ωB97M-V": -91.1, "PW6B95-D3(BJ)": -93.9, "PBE0-D3(BJ)": -94.9, "r²SCAN-D4": -95.9}, {"member": "Ta(N(CH3)2)5 + HCl → Ta(N(CH3)2)4Cl + HN(CH3)2", "ωB97M-V": -93.6, "PW6B95-D3(BJ)": -94.4, "PBE0-D3(BJ)": -101.3, "r²SCAN-D4": -98.0}, {"member": "Ti(N(CH3)2)2Cl2 + HCl → Ti(N(CH3)2)Cl3 + HN(CH3)2", "note": "Its own record has doubts.", "ωB97M-V": -47.5, "PW6B95-D3(BJ)": -51.2, "PBE0-D3(BJ)": -49.7, "r²SCAN-D4": -51.2}, {"member": "Ti(N(CH3)2)3Cp + HCl → Ti(N(CH3)2)2CpCl + HN(CH3)2 (Cp is cyclopentadienyl, C5H5)", "note": "Its own record has doubts.", "ωB97M-V": -105.6, "PW6B95-D3(BJ)": -109.1, "PBE0-D3(BJ)": -108.1, "r²SCAN-D4": -106.5}, {"member": "Ti(N(CH3)2)4 + HCl → Ti(N(CH3)2)3Cl + HN(CH3)2", "note": "Its own record has doubts.", "ωB97M-V": -107.1, "PW6B95-D3(BJ)": -111.1, "PBE0-D3(BJ)": -108.4, "r²SCAN-D4": -110.9}, {"member": "V(N(CH3)2)4 + HCl → V(N(CH3)2)3Cl + HN(CH3)2", "note": "Its own record has doubts.", "ωB97M-V": -78.4, "PW6B95-D3(BJ)": -83.0, "PBE0-D3(BJ)": -80.9, "r²SCAN-D4": -81.2}, {"member": "W((CH3)3CN)2(N(CH3)2)2 + HCl → W((CH3)3CN)2(N(CH3)2)Cl + HN(CH3)2", "ωB97M-V": -65.9, "PW6B95-D3(BJ)": -71.1, "PBE0-D3(BJ)": -69.3, "r²SCAN-D4": -70.5}, {"member": "Zr(N(CH3)2)4 + HCl → Zr(N(CH3)2)3Cl + HN(CH3)2", "ωB97M-V": -119.8, "PW6B95-D3(BJ)": -123.2, "PBE0-D3(BJ)": -120.4, "r²SCAN-D4": -122.4}], "agreement": {"margin": 4.0, "all methods": {"on_each_member's_sign": {"agree": 21, "disagree": 0}, "on_each_pair's_order": {"agree": 188, "disagree": 0, "too_close_to_tell": 22}}, "PW6B95-D3(BJ) against ωB97M-V": {"on_each_member's_sign": {"agree": 21, "disagree": 0}, "on_each_pair's_order": {"agree": 193, "disagree": 0, "too_close_to_tell": 17}, "mean_difference": -3.34, "mean_absolute_difference_as_percent_of_the_mean_size": 4.0, "mean_absolute_difference_in_changes_between_members_as_percent_of_their_mean_size": 5.6}, "PBE0-D3(BJ) against ωB97M-V": {"on_each_member's_sign": {"agree": 21, "disagree": 0}, "on_each_pair's_order": {"agree": 191, "disagree": 0, "too_close_to_tell": 19}, "mean_difference": -3.03, "mean_absolute_difference_as_percent_of_the_mean_size": 3.5, "mean_absolute_difference_in_changes_between_members_as_percent_of_their_mean_size": 7.0}, "r²SCAN-D4 against ωB97M-V": {"on_each_member's_sign": {"agree": 21, "disagree": 0}, "on_each_pair's_order": {"agree": 192, "disagree": 0, "too_close_to_tell": 18}, "mean_difference": -3.22, "mean_absolute_difference_as_percent_of_the_mean_size": 3.8, "mean_absolute_difference_in_changes_between_members_as_percent_of_their_mean_size": 5.2}}}, {"quantity": "the enthalpy of the fastest path's highest saddle over the free reactants at 298 K, in kJ/mol", "methods_and_checks": ["Single points in def2-TZVPD in PySCF, on ωB97X-D3(BJ) structures (or in a few cases ωB97X-V's) that the learned potential OrbMol-v2 proposed, with harmonic thermal terms. Each is one reaction of free molecules in the gas, which was listed by rule, and the pair may react faster in another way. Against measurements on small molecules, ωB97M-V missed three of our five marks. Its reaction enthalpies are off by 7 kJ/mol on average (8%) in 27 cases with no transition metal, which passed, and by 20 (24%) in 14 with one, which missed. Its 16 rates of abstraction are off threefold on average, which passed. Its 12 other rates are off twentyfold, and their changes between like cases by 106%, which missed. The worst are its only two of transition metals: Ti(NMe2)4 with NH3 is ten million times too slow, for no known reason, and Fe(CO)4 with H2, which changes spin, 20,000 times too fast. Its 20 activation energies are off by 7 kJ/mol (42%), which missed. In that order CCSD(T), which lacks that Ti case, is off by 6%, 16%, elevenfold, eightfold and 21%. Four more cases have no calculated rate. Nearly all the rates are of silanes and germanes, and none is of Mo, W, Ru, Rh or Ir, nor of an exchange between centres, a silylation, an addition to an oxo or a transfer of O."], "members": [{"member": "Mo(N(CH3)2)4 + HCl → Mo(N(CH3)2)3Cl + HN(CH3)2", "note": "Its own record has doubts.", "ωB97M-V": -6.7, "PW6B95-D3(BJ)": -7.6, "PBE0-D3(BJ)": -7.1, "r²SCAN-D4": -5.2}, {"member": "Si(CH3)3(N(CH3)2) + HCl → SiCl(CH3)3 + HN(CH3)2", "note": "Its own record has doubts.", "ωB97M-V": 8.9, "PW6B95-D3(BJ)": 7.9, "PBE0-D3(BJ)": 5.2, "r²SCAN-D4": 5.9}, {"member": "SiH(N(CH3)2)3 + HCl → SiHCl(N(CH3)2)2 + HN(CH3)2", "note": "Its own record has doubts.", "ωB97M-V": 1.3, "PW6B95-D3(BJ)": -2.3, "PBE0-D3(BJ)": -2.1, "r²SCAN-D4": -1.8}, {"member": "SiH3N(CH3)2 + HCl → SiH3Cl + HN(CH3)2", "note": "Its own record has doubts.", "ωB97M-V": -23.8, "PW6B95-D3(BJ)": -19.6, "PBE0-D3(BJ)": -32.0, "r²SCAN-D4": -33.9}, {"member": "Ti(N(CH3)2)2Cl2 + HCl → Ti(N(CH3)2)Cl3 + HN(CH3)2", "note": "Its own record has doubts.", "ωB97M-V": -11.0, "PW6B95-D3(BJ)": -10.2, "PBE0-D3(BJ)": -23.7, "r²SCAN-D4": -28.6}, {"member": "V(N(CH3)2)4 + HCl → V(N(CH3)2)3Cl + HN(CH3)2", "note": "Its own record has doubts.", "ωB97M-V": -6.2, "PW6B95-D3(BJ)": -7.9, "PBE0-D3(BJ)": -6.2, "r²SCAN-D4": -5.9}], "agreement": {"margin": 4.0, "all methods": {"on_each_member's_sign": {"agree": 5, "disagree": 0, "too_close_to_tell": 1}, "on_each_pair's_order": {"agree": 11, "disagree": 0, "too_close_to_tell": 4}}, "PW6B95-D3(BJ) against ωB97M-V": {"on_each_member's_sign": {"agree": 5, "disagree": 0, "too_close_to_tell": 1}, "on_each_pair's_order": {"agree": 12, "disagree": 0, "too_close_to_tell": 3}, "mean_difference": -0.367, "mean_absolute_difference_as_percent_of_the_mean_size": 21.1, "mean_absolute_difference_in_changes_between_members_as_percent_of_their_mean_size": 23.2}, "PBE0-D3(BJ) against ωB97M-V": {"on_each_member's_sign": {"agree": 5, "disagree": 0, "too_close_to_tell": 1}, "on_each_pair's_order": {"agree": 14, "disagree": 0, "too_close_to_tell": 1}, "mean_difference": -4.73, "mean_absolute_difference_as_percent_of_the_mean_size": 49.1, "mean_absolute_difference_in_changes_between_members_as_percent_of_their_mean_size": 43.4}, "r²SCAN-D4 against ωB97M-V": {"on_each_member's_sign": {"agree": 5, "disagree": 0, "too_close_to_tell": 1}, "on_each_pair's_order": {"agree": 13, "disagree": 0, "too_close_to_tell": 2}, "mean_difference": -5.33, "mean_absolute_difference_as_percent_of_the_mean_size": 61.5, "mean_absolute_difference_in_changes_between_members_as_percent_of_their_mean_size": 63.1}}}]}